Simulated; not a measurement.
{"property": "nucleation of a metal on a surface: a small cluster", "metal": "Nb", "atoms": 2, "substrate": "bare InP(110)", "series": ["Nb clusters on bare InP(110), by the number of atoms", "Clusters of 2 atoms on bare InP(110), by the metal", "Clusters of 2 Nb atoms, by the substrate"], "slab": "The slab was cut from the bulk crystal, with 5 atomic layers and a bare, relaxed back. The lowest 2 are held. Its cell has 60 atoms.", "method": "Plane-wave PAW DFT, with a dipole correction, a 2×2 k-mesh shifted off Γ and 0.03 eV of Gaussian smearing, from which the energies are extrapolated to none. r²SCAN+rVV10 (cutoff 450 eV) chose the structures. PBEsol (420 eV) and rev-vdW-DF2 (420 eV) relaxed those again wherever they give a value, with no wider search. All are on r²SCAN+rVV10's lattice. HSE06+D3(BJ) (420 eV) gives single points on r²SCAN+rVV10's structures. In the DFT code each final energy had a search for lower electronic states with collinear spins, which doesn't try every magnetic order. There is no spin–orbit, zero-point or thermal term, and no vibrations were calculated. The free atom is in each method's lowest state, which needn't be the real atom's.", "search": "The learned potentials PET-MAD-S v1.6.0 and PET-OMat-S v1.0.0 (with D3) and a third one relaxed 486 random, grown and altered starts, some of them as deep as the lone adatom, and any that split or came within 4.3 Å of its periodic image was dropped. r²SCAN+rVV10 at 450 eV on a 1×1 k-mesh shifted off Γ began to relax 16 of their low structures, and went on with 4, of which 2 had the full settings. A potential also chose some of the relaxations' steps, but every structure here ends on DFT's own forces (at most 0.06 eV/Å, or 0.08 in the other relaxed methods). The lone adatom was relaxed from a structure that another search had found.", "definitions": "On the learned potentials most of this metal's clusters break bonds of this surface, so flat and heaped ones aren't compared. The energies are of the lowest structure that was met by relaxing clusters onto the surface, and include any reaction, so the binding against free atoms is only a lower bound. A positive binding is a gain.", "known_errors": "This method missed our own marks against measurements. In r²SCAN+rVV10, dimers' binding on metals had a median error of 47% (0.09 eV; always guessing the measured median gives 34%), too strong in 6 of 14, with the right sign in 10 of 11 changes over 0.1 eV. Lone atoms' binding, nearly all on metals, had a median error of 26% (0.53 eV; always guessing the measured median gives 15%), too strong in 21 of 26, with the right sign in 48 of 62 changes over 0.1 eV. Whether the flat cluster of six is the lower gave the observed wetting in 50 of 59 pairs, and wrongly said 'wets' in 9 and 'does not wet' in 0, while guessing that metals alone are wetted gets 50. No nitride, silica or passivated face was among these. A search of twice the effort from another seed, on 5 random pairs of this sort, ended over 0.1 eV lower for 3 of 10 structures and as much higher for 1 (by at most 0.6 eV, or 4% of that one's binding against free atoms).", "doubts": ["Some of these results are doubtful; see the notes after them."], "energies_eV": {"binding per atom, against lone adatoms": {"r²SCAN+rVV10": 0.23, "PBEsol": 0.59, "rev-vdW-DF2": 0.28, "HSE06+D3(BJ)": 0.43}, "energy per atom over the bulk metal": {"r²SCAN+rVV10": 0.86, "PBEsol": 0.63, "rev-vdW-DF2": 0.68}, "binding per atom, against free atoms": {"r²SCAN+rVV10": 5.9, "PBEsol": 7.08, "rev-vdW-DF2": 6.66, "HSE06+D3(BJ)": 6.03}}, "agreement_on_the_sign": {"binding per atom, against lone adatoms": "all 4 methods agree"}, "structures_in_r²SCAN+rVV10": {"surface_cell_ang": [[12.49, 0.0], [0.0, 11.77]], "lowest": {"shape": "a line", "distances_between_neighbours_ang": [3.0], "each_atom's_nearest_in_the_slab_ang": ["P 2.40, P 2.40, P 2.44, P 2.57", "P 2.40, P 2.46, P 2.46, P 2.58"], "heights_over_the_clean_slab's_highest_atom_but_H_ang": [-1.95, -2.56], "slab_bonds_parted": {"In–P": 1}, "largest_move_of_a_slab_atom_but_H_ang": 3.2, "bader_charge_e": 2.35, "atoms'_Hirshfeld_moments_muB": [0.0, 0.0], "moment_of_the_cell_muB": 0.0, "highest_filled_and_lowest_empty_level_on_the_mesh_from_the_vacuum_eV": [-4.56, -3.92], "binding_within_the_cluster_lifted_off_and_frozen_eV": 1.47, "binding_of_that_frozen_cluster_to_the_slab_eV": 10.32, "distance_to_its_periodic_image_ang": 8.9, "atoms_from_its_middle_ang": ["Nb 0.00 -1.47 0.30", "Nb 0.00 1.47 -0.30"], "nearest_slab_atoms_ang": ["P 1.90 -0.01 0.22", "P -1.90 -0.01 0.22", "P 0.00 2.85 1.65", "P 0.00 -2.82 2.33", "P 0.00 -2.53 -2.04", "P 0.00 3.19 -2.23", "In 2.24 1.70 -2.09", "In -2.24 1.70 -2.09", "In 0.00 0.06 2.96", "In 0.00 4.71 -0.11", "In 2.22 -3.75 1.50", "In -2.22 -3.75 1.50"]}}, "states_in_HSE06+D3(BJ)": {"lowest": {"moment_of_the_cell_muB": 0.0, "highest_filled_and_lowest_empty_level_on_the_mesh_from_the_vacuum_eV": [-4.62, -3.69]}, "clean slab": {"band_edges_from_the_vacuum_on_a_2x2_mesh_through_Gamma_eV": [-5.6, -3.9]}}, "lone_adatom": {"binding_against_the_free_atom_eV": {"r²SCAN+rVV10": 5.67, "PBEsol": 6.48, "rev-vdW-DF2": 6.38, "HSE06+D3(BJ)": 5.6}, "in_r²SCAN+rVV10": {"each_atom's_nearest_in_the_slab_ang": ["P 2.31, P 2.47, P 2.47, P 2.48"], "heights_over_the_clean_slab's_highest_atom_but_H_ang": [-2.35], "slab_bonds_parted": {"In–P": 6}, "largest_move_of_a_slab_atom_but_H_ang": 3.98, "bader_charge_e": 1.42, "atoms'_Hirshfeld_moments_muB": [0.8], "moment_of_the_cell_muB": 1.0, "highest_filled_and_lowest_empty_level_on_the_mesh_from_the_vacuum_eV": [-4.5, -4.12]}}, "free_atom's_unpaired_electrons": {"r²SCAN+rVV10": 5.0, "PBEsol": 5.0, "rev-vdW-DF2": 5.0, "HSE06+D3(BJ)": 5.0}, "bulk_metal_cohesive_energy_eV": {"r²SCAN+rVV10": 6.76, "PBEsol": 7.7, "rev-vdW-DF2": 7.34}, "clean_slab_in_r²SCAN+rVV10": {"band_edges_from_the_vacuum_on_a_2x2_mesh_through_Gamma_eV": [-5.41, -4.07]}, "notes_on_the_results": {"doubts": ["Under the lone adatom, a slab atom over 4.5 Å away moved by 3.2 Å, so its energy may include a change of the surface itself.", "The lone adatom lies 2.4 Å below the slab's highest atom but H, and so in the surface or a hollow of it.", "An atom of the lowest cluster lies 2.6 Å below the slab's highest atom but H, and so in the surface or a hollow of it.", "The cluster that the energies use lies wholly beneath the slab's top layer, so they say nothing of how the metal binds to this surface or wets it.", "On the learned potentials, bonds of the slab parted under 72% of the clusters of four that were let down on it. Such structures are many, so a lower one may well have been missed, for the lone adatom too.", "The program questioned the state or energy of the free atom in PBEsol (fractionally_occupied_shell) and the free atom in rev-vdW-DF2 (fractionally_occupied_shell)."]}, "run_times": ["relaxations with a learned potential, and not DFT, 3 runs (61 to 62 atoms): 7 to 12 s each on one shared H100.", "search for a cluster's structures on the learned potential PET-MAD-S v1.6.0, 2 runs (61 to 62 atoms): 182 to 381 s each on 8 vCPUs (AMD EPYC, Intel Xeon).", "search for a cluster's structures on the learned potential PET-OMat-S v1.0.0, 2 runs (61 to 62 atoms): 168 to 315 s each on 8 vCPUs (Intel Xeon).", "r²SCAN+rVV10 points of a first look at a cluster, in the DFT code, 10 runs (61 to 62 atoms): 13 to 21 s each on one H100.", "r²SCAN+rVV10 points of a first look at a cluster (first steps chosen on PET-MAD-S v1.6.0, corrected to them), in the DFT code, 8 runs (61 to 62 atoms): 20 to 48 s each on one H100.", "r²SCAN+rVV10 points of a first look at a cluster (first steps chosen on PET-OMat-S v1.0.0, corrected to them), in the DFT code, 6 runs (61 to 62 atoms): 18 to 33 s each on one H100.", "r²SCAN+rVV10 points that relax a cluster (first steps chosen on PET-MAD-S v1.6.0, corrected to them), in the DFT code, 3 runs (62 atoms): 24 to 27 s each on one H100.", "r²SCAN+rVV10 points that relax a cluster, with the search for lower states (first steps chosen on PET-MAD-S v1.6.0, corrected to them), in the DFT code, 2 runs (62 atoms): 30 to 36 s each on one H100.", "search for a cluster's structures at the lone adatom's depth, on the learned potential PET-MAD-S v1.6.0, 2 runs (62 atoms): 101 to 199 s each on 16 vCPUs (AMD EPYC, Intel Xeon).", "search for a cluster's structures at the lone adatom's depth, on the learned potential PET-OMat-S v1.0.0, 2 runs (62 atoms): 70 to 85 s each on 16 vCPUs (Intel Xeon).", "r²SCAN+rVV10 points that relax a cluster (first steps chosen on PET-OMat-S v1.0.0, corrected to them), in the DFT code, 2 runs (61 to 62 atoms): 16 to 18 s each on one H100.", "PBEsol points that relax a cluster, with the search for lower states (first steps chosen on PET-MAD-S v1.6.0, corrected to them), in the DFT code (62 atoms): 28 s on one H100.", "rev-vdW-DF2 points that relax a cluster, with the search for lower states (first steps chosen on PET-MAD-S v1.6.0, corrected to them), in the DFT code (62 atoms): 27 s on one H100.", "HSE06+D3(BJ) single point of a cluster on its slab, with the search for lower states, in the DFT code, 3 runs (61 to 62 atoms): 47 to 61 s each on one H100.", "r²SCAN+rVV10 single points of a cluster lifted off its slab, with the search for lower states, in the DFT code (2 atoms): 19 s on one H100.", "r²SCAN+rVV10 relaxation of a clean slab (60 atoms): 79 s on 16 vCPUs (AMD EPYC).", "test of whether clusters break a slab's bonds, on the learned potential PET-MAD-S v1.6.0 (64 atoms): 191 s on 4 vCPUs (AMD EPYC).", "test of whether clusters break a slab's bonds, on the learned potential PET-OMat-S v1.0.0 (64 atoms): 158 s on 4 vCPUs (AMD EPYC).", "drawing of a cluster's random starts, 5 runs (61 to 63 atoms): 3 to 4 s each on 4 vCPUs (AMD EPYC, Intel Xeon).", "r²SCAN+rVV10 points that relax a cluster, with the search for lower states (first steps chosen on PET-OMat-S v1.0.0, corrected to them), in the DFT code (61 atoms): 26 s on one H100.", "PBEsol relaxation of a clean slab, 2 runs (60 atoms): 11 to 75 s each on 16 vCPUs (AMD EPYC).", "PBEsol points that relax a cluster, with the search for lower states (first steps chosen on PET-OMat-S v1.0.0, corrected to them), in the DFT code (61 atoms): 24 s on one H100.", "rev-vdW-DF2 relaxation of a clean slab, 2 runs (60 atoms): 16 to 112 s each on 16 vCPUs (AMD EPYC).", "rev-vdW-DF2 points that relax a cluster, with the search for lower states (first steps chosen on PET-OMat-S v1.0.0, corrected to them), in the DFT code (61 atoms): 30 s on one H100.", "r²SCAN+rVV10 points that relax a cluster, with the search for lower states, in the DFT code (61 atoms): 28 s on one H100.", "PBEsol points that relax a cluster, with the search for lower states, in the DFT code (61 atoms): 20 s on one H100.", "rev-vdW-DF2 points that relax a cluster, with the search for lower states, in the DFT code (61 atoms): 20 s on one H100.", "r²SCAN+rVV10 single point of a clean slab, with the search for lower states, in the DFT code (60 atoms): 84 s on 16 vCPUs (AMD EPYC).", "r²SCAN+rVV10 states of a free atom in the DFT code (1 atoms): 89 s on 8 vCPUs (AMD EPYC).", "r²SCAN+rVV10 relaxation of a bulk metal in the DFT code (1 atoms): 10 s on 8 vCPUs (AMD EPYC).", "r²SCAN+rVV10 single point of a clean slab, for its band edges, in the DFT code (60 atoms): 10 s on one H200.", "PBEsol single point of a clean slab, with the search for lower states, in the DFT code (60 atoms): 40 s on 16 vCPUs (AMD EPYC).", "PBEsol states of a free atom in the DFT code (1 atoms): 28 s on 8 vCPUs (AMD EPYC).", "PBEsol relaxation of a bulk metal in the DFT code (1 atoms): 8 s on 8 vCPUs (AMD EPYC).", "rev-vdW-DF2 single point of a clean slab, with the search for lower states, in the DFT code (60 atoms): 50 s on 16 vCPUs (AMD EPYC).", "rev-vdW-DF2 states of a free atom in the DFT code (1 atoms): 267 s on 8 vCPUs (AMD EPYC).", "rev-vdW-DF2 relaxation of a bulk metal in the DFT code (1 atoms): 9 s on 8 vCPUs (AMD EPYC).", "HSE06+D3(BJ) single point of a clean slab, with the search for lower states, in the DFT code (60 atoms): 35 s on one H200.", "HSE06+D3(BJ) states of a free atom in the DFT code (1 atoms): 329 s on 8 vCPUs (AMD EPYC 9755).", "HSE06+D3(BJ) single point of a clean slab, for its band edges, in the DFT code (60 atoms): 12 s on one H200."]}